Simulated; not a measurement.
{"material": "Fm-3m K₂Te(111) on Pnma Ca₂Si(100)", "family": "junctions of semiconductors and insulators", "design": {"substrate": "Ca2Si", "film": "K2Te", "fit": 1}, "method": "One abrupt interface between two stoichiometric slabs in vacuum, at 0 K, with the film strained to the substrate. Indices are on the axes of each space group's standard setting. Each crystal was relaxed beforehand in r²SCAN+rVV10 in VASP. The learned potential PET-MAD ranked its faces and endings, and with D3 chose the arrangement, and but for magnetic metals and some other magnets set the film's thinning and inner displacements and each slab's far face, which DFT holds as they are. r²SCAN+rVV10 in our DFT code (PAW, 480 eV, dipole correction) relaxed up to 6 Å on each side of the interface, and the same atoms of each slab alone, for up to three pairs of endings. The values are those of the pair with the highest work of separation less the cost of its two cuts, which is the potential's less what the bare slabs gain in DFT. Band edges are those of the unstrained bulk crystals in HSE06, plus any spin–orbit shift from r²SCAN in VASP, lined up by the atoms' potentials in each slab's middle, and followed to the interface along any field there.", "check_against_measurements": {"summary": "The valence offsets were compared with published measurements on 103 pairs, whatever face was measured, and the conduction offsets on 40, many of them derived from measured gaps. They were 0.91 and 0.93 eV off (root mean square). Half of the valence offsets were within 0.38 eV, but 19 missed by over 1 eV, and the worst by 3.9 eV. Sorted afterwards, those with a face that is said to be made neutral by a partly filled plane, or with a warning of a field, did no better than predicting no change, and those with a gap of over 6 eV were about 1.2 eV off. The work and the dipole are unchecked. About a fifth of the library was added after this comparison: most of its magnets, ordered alloys and semimetals, every crystal of over 24 atoms, and those with Pr, Nd or a noble gas.", "properties": {"valence offset": {"bar": "missed, with a mean error in a change of 0.92 eV, against a bar of 0.35 and 1.76 for predicting no change", "least_change_taken_as_resolved": "0.95 eV"}, "conduction offset": {"bar": "missed, with a mean error in a change of 0.70 eV, against a bar of 0.35 and 1.42 for predicting no change", "least_change_taken_as_resolved": "0.95 eV"}}}, "known_limit": "Our DFT code often warns that a k-mesh, which is shifted off Γ, lacks the crystal's symmetry. For 107 bulk crystals with that warning, the HSE06 gaps were within 0.1 eV of VASP's. Its effect on the slabs is untested.", "warnings": ["Nothing tests how far the two crystals would react in time, or whether this interface could be grown. Other faces, endings or oxygen contents can give very different values."], "caution": "Some of these results are doubtful; see the notes after them.", "substrate": {"formula": "Ca2Si", "space_group": "Pnma", "lattice_lengths_A": [7.59, 4.809, 8.998], "face": "(100)", "cells_in_the_ending": 1, "outer_planes_before_relaxing": "Ca, Ca at 1.0 Å, Si₂ at 1.8 Å, Ca at 2.5 Å (the cut goes through a plane of Ca₂, and leaves it partly filled, with Ca)", "on_the_relaxed_bare_face": "each element's outermost atom lies at a depth of 0.0 Å for Ca and 1.1 Å for Si", "hse06_gap_eV": 0.68, "r2scan_rvv10_gap_without_spin_orbit_coupling_eV": 0.5, "spin_orbit_coupling_included": false, "bare_ionisation_energy_eV": 2.45, "bare_electron_affinity_eV": 1.78}, "film": {"formula": "K2Te", "space_group": "Fm-3m", "lattice_lengths_A": [8.131, 8.131, 8.131], "face": "(111)", "cells_in_the_ending": 1, "outer_planes_before_relaxing": "K, Te at 1.2 Å, K at 2.3 Å", "on_the_relaxed_bare_face": "each element's outermost atom lies at a depth of 0.0 Å for K and 1.1 Å for Te", "note": "The lattice lengths are the unstrained crystal's, and the bare levels the strained film's.", "hse06_gap_eV": 2.78, "r2scan_rvv10_gap_without_spin_orbit_coupling_eV": 2.53, "spin_orbit_coupling_included": true, "bare_ionisation_energy_eV": 3.87, "bare_electron_affinity_eV": 1.09}, "fit": "3 cells of K₂Te(111) on 2 of Ca₂Si(100), with [11-2] along [010], in 86.5 Å² and 108 atoms; the film is strained by +4.3% and −3.4% in the plane and −0.2% along its normal", "values": {"valence_offset_eV": -2.47, "conduction_offset_eV": -0.37, "work_of_separation_J_per_m2": 0.6, "shortest_distance_across_A": 3.17, "interface_dipole_eV": -1.06, "alignment": "staggered (type II), with the lower conduction edge in K₂Te and the higher valence edge in Ca₂Si"}, "standard_errors": {}, "definitions": {"valence_offset_eV": "The film's valence edge less the substrate's.", "conduction_offset_eV": "The film's conduction edge less the substrate's.", "work_of_separation_J_per_m2": "The energy to part the interface into two relaxed slabs, with the film still strained.", "shortest_distance_across_A": "The shortest distance between an atom of the substrate and one of the film.", "interface_dipole_eV": "How far joining raises the film's levels against the substrate's, from where a common vacuum level puts them."}, "search": ["the learned potential PET-MAD, with D3's dispersion, relaxed 32 placings, and has a work of separation of 0.71 J/m² for this one", "Ca₂Si ends, before relaxing and in one cell of its face, in Ca, Ca at 1.0 Å, Si₂ at 1.8 Å, Ca at 2.5 Å (the cut goes through a plane of Ca₂, and leaves it partly filled, with Ca)", "K₂Te ends, before relaxing and in one cell of its face, in K, Te at 1.2 Å, K at 2.3 Å"], "other_endings": [], "bonding": "shortest distance across 3.17 Å (Te–Ca, the film's atom first); contacts within 1.17 times their covalent radii and 0.7 Å of both atoms' shortest: Te–Ca 4.6 per nm² at 3.17–3.48 Å, K–Si 5.8 per nm² at 3.45–3.66 Å, K–Ca 11.6 per nm² at 3.58–3.97 Å", "structure": {"cell_A": [[-9.618, 0.0, 0.0], [-4.809, -8.998, 0.0], [0.0, 0.0, 53.76]], "symbols": "Ca Ca Si Si Ca Ca Ca Ca Si Si Ca Ca Ca Ca Si Si Ca Ca Ca Ca Si Si Ca Ca Ca Ca Si Si Ca Ca Ca Ca Si Si Ca Ca Ca Ca Si Si Ca Ca Ca Ca Si Si Ca Ca Ca Ca Si Si Ca Ca Ca Ca Si Si Ca Ca Ca Ca Si Si Ca Ca Ca Ca Si Si Ca Ca K Te K K Te K K Te K K Te K K Te K K Te K K Te K K Te K K Te K K Te K K Te K K Te K", "substrate_atoms": 72, "positions_from_the_learned_potential_A": [[-8.42, -1.7, 6.98], [-8.42, -5.35, 7.46], [-6.01, -3.45, 8.1], [-8.42, -8.05, 8.51], [-6.01, -0.53, 9.15], [-6.01, -6.1, 10.04], [-8.41, -2.88, 10.4], [-8.42, -8.32, 11.48], [-6.01, -0.94, 12.14], [-8.42, -5.44, 12.19], [-6.01, -3.82, 12.89], [-6.01, -7.39, 13.91], [-8.42, -1.61, 14.21], [-8.42, -5.18, 15.23], [-6.01, -3.56, 15.93], [-8.42, -8.06, 15.98], [-6.01, -0.68, 16.68], [-6.01, -6.11, 17.71], [-8.42, -2.89, 18.0], [-8.42, -8.32, 19.03], [-6.01, -0.94, 19.73], [-8.42, -5.44, 19.78], [-6.01, -3.82, 20.48], [-6.01, -7.39, 21.5], [-8.42, -1.61, 21.79], [-8.42, -5.18, 22.82], [-6.01, -3.56, 23.52], [-8.41, -8.07, 23.45], [-6.02, -0.67, 24.21], [-6.0, -6.07, 25.29], [-8.38, -2.91, 25.68], [-8.43, -8.37, 26.41], [-5.99, -0.99, 27.2], [-8.45, -5.49, 27.41], [-6.01, -3.81, 28.32], [-6.06, -7.08, 28.78], [-3.61, -1.7, 6.98], [-3.61, -5.35, 7.46], [-10.82, -3.45, 8.1], [-13.23, -8.05, 8.51], [-1.2, -0.53, 9.15], [-10.82, -6.1, 10.04], [-3.6, -2.88, 10.4], [-13.23, -8.32, 11.48], [-1.2, -0.94, 12.14], [-3.61, -5.44, 12.19], [-10.82, -3.82, 12.89], [-10.82, -7.39, 13.91], [-3.61, -1.61, 14.21], [-3.61, -5.18, 15.23], [-10.82, -3.56, 15.93], [-13.22, -8.06, 15.98], [-1.2, -0.68, 16.68], [-10.82, -6.11, 17.71], [-3.61, -2.89, 18.0], [-13.22, -8.32, 19.03], [-1.2, -0.94, 19.73], [-3.61, -5.44, 19.78], [-10.82, -3.82, 20.48], [-10.82, -7.39, 21.5], [-3.61, -1.61, 21.79], [-3.61, -5.18, 22.82], [-10.82, -3.56, 23.52], [-13.23, -8.06, 23.5], [-1.2, -0.69, 24.24], [-10.82, -6.0, 25.33], [-3.64, -2.89, 25.7], [-13.22, -8.4, 26.51], [-1.22, -0.82, 27.25], [-3.57, -5.49, 27.53], [-10.84, -3.59, 28.34], [-10.8, -7.29, 28.72], [-4.73, -2.43, 46.78], [-6.29, -5.43, 45.67], [-3.03, -5.42, 44.46], [-6.35, -5.43, 42.14], [-3.1, -5.43, 40.96], [-4.66, -2.43, 39.8], [-3.14, -5.43, 37.46], [-4.7, -2.43, 36.28], [-6.26, -5.43, 35.11], [-4.92, -2.38, 32.89], [-6.36, -5.28, 31.4], [-3.15, -5.44, 31.09], [-4.73, -8.43, 46.78], [-1.48, -2.43, 45.67], [-7.84, -2.43, 44.46], [-1.54, -2.44, 42.14], [-7.91, -2.43, 40.96], [-4.66, -8.43, 39.8], [-7.95, -2.44, 37.46], [-4.7, -8.43, 36.28], [-1.45, -2.43, 35.11], [-4.98, -8.5, 32.83], [-1.43, -2.64, 31.6], [-8.3, -1.51, 29.84], [-9.54, -5.43, 46.78], [-11.1, -8.43, 45.67], [-7.84, -8.42, 44.46], [-11.16, -8.43, 42.14], [-7.91, -8.43, 40.96], [-9.46, -5.43, 39.8], [-7.95, -8.43, 37.46], [-9.51, -5.43, 36.28], [-11.07, -8.43, 35.11], [-9.41, -5.46, 32.78], [-11.11, -8.34, 31.67], [-3.65, -0.91, 29.77]], "relaxed_positions_A": [[-8.42, -1.7, 6.98], [-8.42, -5.35, 7.46], [-6.01, -3.45, 8.1], [-8.42, -8.05, 8.51], [-6.01, -0.53, 9.15], [-6.01, -6.1, 10.04], [-8.41, -2.88, 10.4], [-8.42, -8.32, 11.48], [-6.01, -0.94, 12.14], [-8.42, -5.44, 12.19], [-6.01, -3.82, 12.89], [-6.01, -7.39, 13.91], [-8.42, -1.61, 14.21], [-8.42, -5.18, 15.23], [-6.01, -3.56, 15.93], [-8.42, -8.06, 15.98], [-6.01, -0.68, 16.68], [-6.01, -6.11, 17.71], [-8.42, -2.89, 18.0], [-8.42, -8.32, 19.03], [-6.01, -0.94, 19.73], [-8.42, -5.44, 19.78], [-6.01, -3.82, 20.48], [-6.01, -7.39, 21.5], [-8.42, -1.61, 21.79], [-8.42, -5.18, 22.82], [-6.01, -3.56, 23.52], [-8.41, -8.06, 23.49], [-6.02, -0.69, 24.23], [-6.0, -6.1, 25.28], [-8.38, -2.93, 25.7], [-8.43, -8.38, 26.46], [-6.0, -1.03, 27.23], [-8.48, -5.51, 27.49], [-6.01, -3.83, 28.36], [-6.08, -7.08, 28.82], [-3.61, -1.7, 6.98], [-3.61, -5.35, 7.46], [-10.82, -3.45, 8.1], [-13.23, -8.05, 8.51], [-1.2, -0.53, 9.15], [-10.82, -6.1, 10.04], [-3.6, -2.88, 10.4], [-13.23, -8.32, 11.48], [-1.2, -0.94, 12.14], [-3.61, -5.44, 12.19], [-10.82, -3.82, 12.89], [-10.82, -7.39, 13.91], [-3.61, -1.61, 14.21], [-3.61, -5.18, 15.23], [-10.82, -3.56, 15.93], [-13.22, -8.06, 15.98], [-1.2, -0.68, 16.68], [-10.82, -6.11, 17.71], [-3.61, -2.89, 18.0], [-13.22, -8.32, 19.03], [-1.2, -0.94, 19.73], [-3.61, -5.44, 19.78], [-10.82, -3.82, 20.48], [-10.82, -7.39, 21.5], [-3.61, -1.61, 21.79], [-3.61, -5.18, 22.82], [-10.82, -3.56, 23.52], [-13.23, -8.04, 23.55], [-1.2, -0.7, 24.26], [-10.84, -6.01, 25.32], [-3.66, -2.92, 25.72], [-13.21, -8.4, 26.55], [-1.22, -0.82, 27.3], [-3.56, -5.51, 27.59], [-10.83, -3.6, 28.37], [-10.79, -7.29, 28.76], [-4.74, -2.43, 46.81], [-6.3, -5.43, 45.71], [-3.04, -5.42, 44.5], [-6.36, -5.43, 42.17], [-3.11, -5.43, 41.0], [-4.66, -2.43, 39.83], [-3.15, -5.43, 37.49], [-4.71, -2.43, 36.32], [-6.27, -5.43, 35.15], [-4.92, -2.38, 32.86], [-6.3, -5.3, 31.5], [-3.12, -5.42, 31.12], [-4.74, -8.43, 46.81], [-1.49, -2.43, 45.71], [-7.85, -2.42, 44.5], [-1.55, -2.43, 42.17], [-7.92, -2.43, 41.0], [-4.66, -8.43, 39.83], [-7.96, -2.43, 37.49], [-4.71, -8.43, 36.32], [-1.46, -2.43, 35.15], [-4.98, -8.48, 32.79], [-1.44, -2.6, 31.69], [-8.31, -1.48, 29.86], [-9.55, -5.43, 46.81], [-11.11, -8.43, 45.71], [-7.85, -8.42, 44.5], [-11.17, -8.43, 42.17], [-7.92, -8.43, 41.0], [-9.47, -5.43, 39.83], [-7.96, -8.43, 37.49], [-9.52, -5.43, 36.32], [-11.08, -8.43, 35.15], [-9.39, -5.45, 32.72], [-11.1, -8.34, 31.73], [-3.66, -0.96, 29.77]], "largest_force_eV_per_A": 0.016}, "notes_on_the_results": {"warnings": ["Ca₂Si's bare levels, and so the dipole, are those of its partly filled plane, and may be far from a real surface's. So may the line-up, where the crystals hardly bond.", "The joined cell has rearranged, moving an atom of K in K₂Te by 1.8 Å, and another search could end elsewhere."]}, "run_times": ["structure search with the learned potential PET-MAD and D3 (108 atoms): 189 s on 16 vCPUs (Intel Xeon).", "r²SCAN+rVV10 potentials and edges of a bulk crystal in our DFT code, 2 runs (3 to 12 atoms): 7 s each on 16 vCPUs (AMD EPYC).", "HSE06 band edges of a bulk crystal in our DFT code, 2 runs (3 to 12 atoms): 6 to 19 s each on 16 vCPUs (AMD EPYC, Intel Xeon).", "r²SCAN+rVV10 relaxation of a slab in our DFT code, 3 runs (36 to 108 atoms): 29 to 286 s each on 16 vCPUs (Intel Xeon).", "r²SCAN+rVV10 single point of a slab in our DFT code, 3 runs (36 to 108 atoms): 86 to 515 s each on 16 vCPUs (Intel Xeon)."]}